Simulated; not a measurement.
{"formula": "SrRh2Si", "space_group": "P6_3/mmc", "property": "plasma frequency and Fermi velocity", "method": {"name": "r²SCAN", "program": "The DFT code and BoltzTraP2 26.3.1", "known_error": "In our tests on 28 metals, its plasma frequencies missed the measured ones by 13% in the median and were mostly too high, most of all in the magnets Fe and FeSn, at 1.7 and 2.6 times the measured."}, "notes": ["BoltzTraP2 interpolated the bands from 5161 irreducible k-points. The sums over the Fermi surface are at 300 K, without spin–orbit coupling. The plasma frequency is Drude's, unscreened. All electrons are taken to have one mean free path λ, which isn't calculated. Correlations that make electrons heavier are left out."], "structure": {"cell": {"a": 5.738, "c": 14.96}, "sites": [["Sr", "2c", "1/3", "2/3", 0.25], ["Sr", "4f", "1/3", "2/3", 0.0389], ["Rh", "12k", 0.1631, 0.3262, 0.6368], ["Si", "2a", 0, 0, 0], ["Si", "2b", 0, 0, 0.25], ["Si", "2d", "1/3", "2/3", 0.75]], "relaxed_in": "r²SCAN", "starting_structure": "a guess, made by putting other elements into another crystal's structure, and relaxing or resizing it with learned potentials"}, "values": {"plasma_frequency_eV": 3.19, "rms_fermi_velocity_1e5_m_per_s": 4.33, "resistivity_times_mean_free_path_1e-16_ohm_m2": 22.6, "lowest_plasma_frequency_eV": 2.58, "highest_plasma_frequency_eV": 4.15, "resistivity_times_mean_free_path_along_best_axis_1e-16_ohm_m2": 13.9, "resistivity_times_mean_free_path_along_worst_axis_1e-16_ohm_m2": 32.9}, "ground_state": {"method": "r²SCAN", "program": "dft", "energy_above_hull_meV_per_atom": 10, "magnetic_order": "none"}, "notes_on_the_results": {"notes": ["The plasma frequency is 2.58 eV in the ab plane and 4.15 along c, with a root mean square of 3.19. On their own k-mesh, these sums have 0.37 states per eV and atom at the Fermi level.", "The resistivity times λ is 32.9 × 10⁻¹⁶ Ω m² in the ab plane and 13.9 along c, with a harmonic mean of 22.6."]}, "run_times": {"this_property": ["r²SCAN single point with band energies, 25 runs (24 atoms, 147 k-points): from 18 s (bands at 30 k-points) to 3.2 min (bands at 320 k-points) on 16 vCPUs (Intel Xeon), summing to 39 min.", "BoltzTraP2, band interpolation and Boltzmann transport, 6 runs (24 atoms, 10 bands): from 3 s (30 irreducible k-points) to 34 s (2,000 irreducible k-points) on 4 vCPUs (AMD EPYC), summing to 58 s.", "BoltzTraP2, band interpolation and Boltzmann transport (24 atoms, 10 bands, 5,161 irreducible k-points): 2.4 min on 32 vCPUs (AMD EPYC).", "Together these used 12 vCPU-hours."]}}